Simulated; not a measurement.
{"property": "how strain changes a point defect's energies", "host": "wurtzite GaN", "formula": "GaN", "defect": "As on a site of N paired with Be on a site of Ga", "symbol": "As_N–Be_Ga", "method": "Plane-wave PAW DFT, in a supercell of 300 sites with one k-point at Γ, Gaussian smearing of 0.01 eV and no symmetry, at 0 K and without vibrations, dispersion or spin–orbit coupling. Each charge starts from its own lowest site, structure and spin, which a search of many sites, rebonded shapes and random moves had found in r²SCAN and HSE06, without strain and with an older build. HSE06 relaxed the atoms to 0.005 eV/Å without strain, and to 0.01 at each strain of the series. DD-r²SCAN and r²SCAN each moved the atoms again, without strain. Each method has its own lattice and elastic constants, and its cutoff's middle is 510 eV in HSE06, 570 eV in DD-r²SCAN and 570 eV in r²SCAN. DD-r²SCAN is a dielectric-dependent global hybrid on r²SCAN, whose 18.4% of exact exchange is the inverse of r²SCAN's optical permittivity. G₀W₀ gives only the slope of the host's gap, on r²SCAN's orbitals and lattice and among 6×6×2 k-points, and warned that its gap or screening isn't converged. Each relaxed cell was searched for lower electronic states, with an open shell's net spin held. A strained one starts from the unstrained structure and magnetic order, so another form may come lower under strain. Dipoles come from the stress less the perfect supercell's, averaged over the defect's own symmetry. Charged formation energies have Kumagai and Oba's correction, with r²SCAN's static permittivity and its slope in the strain. Their dipoles take the band edge's own slope, in place of the program's estimated offset.", "known_error": "Against measurements, and as a share of their mean size, HSE06 missed the volumes of 12 dopants in Si, Ge, GaAs and diamond by 20% on average, the pressure shifts of 16 levels in Si, Ge, GaAs and InP by 19%, and the traceless dipoles of 6 defects in Si and diamond by 26%, with every clear sign right. Most of those levels' shifts are largely the band's own. No other host was checked, and so no oxide or nitride.", "definitions": "Strain and stress are positive in tension. The conventional cell's a lies along x and its b in the plane of x and y, and tensors are listed as xx, yy, zz, yz, xz and xy. The elastic dipole is minus the formation energy's slope in the strain, with the atoms' chemical potentials fixed. The relaxation volume is that energy's slope in the pressure, where 1 Å³ is 6.24 meV/GPa. It's the crystal's change of volume at a fixed number of sites. An atom's listed neighbours are only its nearest, and may leave out bonds that are over about a tenth longer. A charged defect's values depend on where its electrons go, and have the Fermi level tied to the valence band's top unless they name the conduction band. Where a strain splits either edge, dipoles and slopes take its mean, while the series takes the highest valence state and the lowest conduction one. Under biaxial strain the crystal is a film on the named plane with a free face, and under uniaxial stress a bar along the named direction with free sides, both by linear elasticity. Slopes are for the printed orientation under each equivalent plane or direction. The series takes at each sign the one that lowers the energy most, as if the defect could turn. Each charge is oriented and turned by itself, so the difference of two charges' printed slopes needn't be a level's. The values hold only for the printed form and its copies under the host's symmetry. Any form on an unlike site or along an unlike bond (basal instead of along c, or the reverse) wasn't strained, though it can lie close in energy and have slopes of the other sign.", "notes": ["By the search it can also take the charge +2 and +4, at which it wasn't strained."], "host_crystal": {"space_group": "P6_3mc", "a_b_c_Å": {"HSE06": [3.185, 3.185, 5.178], "DD-r²SCAN": [3.171, 3.171, 5.157], "r²SCAN": [3.184, 3.184, 5.184]}, "volume_per_atom_Å3": {"HSE06": 11.37, "DD-r²SCAN": 11.23, "r²SCAN": 11.38}, "bulk_modulus_GPa": {"HSE06": 199, "DD-r²SCAN": 209, "r²SCAN": 196}, "elastic_constants_in_HSE06_GPa": {"C11": 368, "C12": 134, "C13": 96, "C33": 402, "C44": 101, "C66": 117}, "band_gap_eV": {"HSE06": 3.22, "DD-r²SCAN": 3.81, "r²SCAN": 2.37}, "gap_under_pressure_meV_per_GPa": {"HSE06": 38.6, "DD-r²SCAN": 37.6, "r²SCAN": 35.7, "G₀W₀": 46.2}, "dipole_to_add_per_unit_charge_for_the_conduction_band_in_HSE06_eV": [5.9, 5.9, 11.2, 0.0, 0.0, 0.0]}, "states": [{"charge": 1, "net_spin_μB": 0, "structure_in_HSE06": {"point_group_within_0.1_Å": "1", "in_words": "One As has 1 N at 2.08 Å, 1 Be at 2.19 Å, 2 Ga at 2.30 to 2.31 Å and 1 Ga at 2.54 Å, and lies 0.50 Å from a site of N, which in the perfect crystal has 4 neighbours at a mean 1.95 Å. One Be has 3 N at 1.69 to 1.74 Å and 1 As at 2.19 Å, and lies 0.59 Å from a site of Ga, which in the perfect crystal has 4 neighbours at a mean 1.95 Å. The host's other largest moves are N by 0.61 Å, Ga by 0.37 Å and Ga by 0.32 Å.", "nearest_atoms_Å": ["As -0.71 -0.68 -0.49", "Be 0.71 0.68 0.49", "N 0.45 2.11 -0.37", "N 0.44 0.35 2.12", "N 1.37 -0.64 -0.43", "Ga -1.19 -2.79 0.31", "Ga -1.19 -0.66 -2.75", "Ga -2.86 0.41 0.29"]}, "Bader_charges_and_volumes_in_HSE06": "As -0.47 e and 20.4 Å³; Be +1.69 e and 1.7 Å³; the perfect host's Ga +1.69 e and 9.1 Å³; the perfect host's N -1.69 e and 13.7 Å³", "elastic_dipole_eV": {"HSE06": [0.5, 18.3, 14.4, 1.3, 2.5, 3.3], "DD-r²SCAN": [0.4, 19.0, 15.1, 1.3, 2.4, 3.2], "r²SCAN": [-0.2, 17.4, 14.0, 1.1, 1.5, 2.1]}, "relaxation_volume_Å3": {"HSE06": 8.9, "DD-r²SCAN": 8.8, "r²SCAN": 8.5}, "relaxation_volume_with_the_Fermi_level_at_the_conduction_band_Å3": {"HSE06": 15.1, "DD-r²SCAN": 14.9, "r²SCAN": 14.2}, "slopes_of_the_formation_energy": {"meV_per_%_of_biaxial_strain": {"(0 0 1)": {"HSE06": -119, "DD-r²SCAN": -121, "r²SCAN": -106}}, "meV_per_%_of_strain_under_uniaxial_stress": {"[1 0 0]": {"HSE06": 77, "DD-r²SCAN": 83, "r²SCAN": 80}, "[1 1 0]": {"HSE06": -137, "DD-r²SCAN": -140, "r²SCAN": -118}, "[0 1 0]": {"HSE06": -61, "DD-r²SCAN": -66, "r²SCAN": -70}}}}, {"charge": 0, "net_spin_μB": 1, "structure_in_HSE06": {"point_group_within_0.04_Å": "m", "in_words": "One As has 1 Be at 2.28 Å and 3 Ga at 2.29 to 2.30 Å, and lies 0.16 Å from a site of N, which in the perfect crystal has 4 neighbours at a mean 1.95 Å. One Be has 3 N at 1.73 Å and 1 As at 2.28 Å, and lies 0.49 Å from a site of Ga, which in the perfect crystal has 4 neighbours at a mean 1.95 Å. The host's other largest moves are Ga by 0.33 Å. The largest moments, in μB, are 0.43 on As.", "nearest_atoms_Å": ["Be 0.93 0.53 0.40", "As -0.93 -0.53 -0.40", "N 0.57 0.33 2.08", "N 2.06 -0.53 -0.36", "N 0.57 2.05 -0.36", "Ga -1.03 -2.71 0.34", "Ga -2.86 0.46 0.34", "Ga -1.04 -0.60 -2.69"]}, "Bader_charges_and_volumes_in_HSE06": "As -0.83 e and 22.3 Å³; Be +1.69 e and 1.7 Å³", "elastic_dipole_eV": {"HSE06": [9.5, 10.3, 12.1, -0.1, -0.1, -0.7], "DD-r²SCAN": [10.1, 11.0, 12.9, -0.1, -0.2, -0.7], "r²SCAN": [9.4, 10.3, 12.2, 0.0, -0.1, -0.8]}, "relaxation_volume_Å3": {"HSE06": 8.6, "DD-r²SCAN": 8.7, "r²SCAN": 8.7}, "slopes_of_the_formation_energy": {"meV_per_%_of_biaxial_strain": {"(0 0 1)": {"HSE06": -140, "DD-r²SCAN": -148, "r²SCAN": -140}}, "meV_per_%_of_strain_under_uniaxial_stress": {"[1 0 0], [1 1 0]": {"HSE06": -42, "DD-r²SCAN": -44, "r²SCAN": -41}, "[0 1 0]": {"HSE06": -58, "DD-r²SCAN": -61, "r²SCAN": -60}}}}, {"charge": -1, "net_spin_μB": 0, "structure_in_HSE06": {"point_group_within_0.1_Å": "m", "in_words": "One As has 1 Be at 2.11 Å and 3 Ga at 2.26 to 2.27 Å, and lies 0.21 Å from a site of N, which in the perfect crystal has 4 neighbours at a mean 1.95 Å. One Be has 3 N at 1.79 Å and 1 As at 2.11 Å, and lies 0.38 Å from a site of Ga, which in the perfect crystal has 4 neighbours at a mean 1.95 Å.", "nearest_atoms_Å": ["Be 0.00 0.99 0.36", "As 0.00 -0.99 -0.36", "N 1.52 1.60 -0.35", "N -1.52 1.60 -0.35", "N 0.00 0.72 2.14", "Ga -1.77 -2.23 0.31", "Ga 1.77 -2.23 0.31", "Ga 0.00 -1.20 -2.62"]}, "Bader_charges_and_volumes_in_HSE06": "As -1.18 e and 22.7 Å³; Be +1.69 e and 1.7 Å³", "elastic_dipole_eV": {"HSE06": [9.4, 13.0, 13.9, 1.3, 0.0, 0.0], "DD-r²SCAN": [10.1, 13.6, 14.6, 1.3, 0.0, 0.0], "r²SCAN": [9.2, 12.6, 13.7, 1.2, 0.0, 0.0]}, "relaxation_volume_Å3": {"HSE06": 9.8, "DD-r²SCAN": 9.8, "r²SCAN": 9.7}, "relaxation_volume_with_the_Fermi_level_at_the_conduction_band_Å3": {"HSE06": 3.6, "DD-r²SCAN": 3.8, "r²SCAN": 4.0}, "slopes_of_the_formation_energy": {"meV_per_%_of_biaxial_strain": {"(0 0 1)": {"HSE06": -158, "DD-r²SCAN": -166, "r²SCAN": -154}}, "meV_per_%_of_strain_under_uniaxial_stress": {"[1 0 0]": {"HSE06": -30, "DD-r²SCAN": -32, "r²SCAN": -29}, "[1 1 0], [0 1 0]": {"HSE06": -66, "DD-r²SCAN": -68, "r²SCAN": -63}}}}], "levels": [{"transition": "(+1/0)", "above_the_valence_band_eV": {"HSE06": 0.76, "DD-r²SCAN": 0.83, "r²SCAN": 0.1}, "growth_of_its_distance_from_the_valence_band_meV_per_GPa": {"HSE06": -2, "DD-r²SCAN": -1, "r²SCAN": 1}, "growth_of_its_distance_from_the_conduction_band_meV_per_GPa": {"HSE06": 41, "DD-r²SCAN": 39, "r²SCAN": 34}}, {"transition": "(0/-1)", "above_the_valence_band_eV": {"HSE06": 1.43, "DD-r²SCAN": 1.66, "r²SCAN": 0.98}, "growth_of_its_distance_from_the_valence_band_meV_per_GPa": {"HSE06": 7, "DD-r²SCAN": 7, "r²SCAN": 6}, "growth_of_its_distance_from_the_conduction_band_meV_per_GPa": {"HSE06": 31, "DD-r²SCAN": 31, "r²SCAN": 30}}], "agreement_of_the_methods": "Each of the defect's volumes and slopes has 3 methods. Of the 18 that aren't close to zero, they agree on every sign, and their range is a median 7% of the largest size. They agree on the order of the charges' volumes.", "series_in_HSE06": {"hydrostatic_pressure": {"volume_change_%": [-1.5, 0.0, 1.5], "pressure_GPa": [3.09, 0.0, -2.88], "band_gap_eV": [3.341, 3.225, 3.11], "charge_+1": {"change_in_formation_energy_meV": [162, 0, -170], "the_same_at_the_conduction_band_meV": [279, 0, -284], "mean_distance_from_As_to_its_1_nearest_N_Å": [2.086, 2.076, 2.069], "mean_distance_from_Be_to_its_3_nearest_N_Å": [1.695, 1.704, 1.712]}, "charge_0": {"change_in_formation_energy_meV": [160, 0, -159], "mean_distance_from_As_to_its_1_nearest_Be_Å": [2.262, 2.28, 2.299], "mean_distance_from_Be_to_its_3_nearest_N_Å": [1.723, 1.734, 1.745]}, "charge_-1": {"change_in_formation_energy_meV": [182, 0, -181], "mean_distance_from_As_to_its_1_nearest_Be_Å": [2.103, 2.114, 2.125], "mean_distance_from_Be_to_its_3_nearest_N_Å": [1.776, 1.788, 1.801]}, "(+1/0)_above_the_valence_band_eV": [0.761, 0.764, 0.774], "(0/-1)_above_the_valence_band_eV": [1.449, 1.427, 1.405]}, "biaxial_strain_on_(0 0 1)": {"strain_%": [-2.0, -1.0, 0.0, 1.0, 2.0], "stress_GPa": [-9.77, -4.71, 0.0, 4.37, 8.4], "volume_change_per_unit_strain": 1.52, "band_gap_eV": [3.321, 3.282, 3.225, 3.094, 2.944], "rise_of_the_valence_top_beyond_its_mean_slope_meV": [15, 4, 0, 62, 137], "charge_+1": {"change_in_formation_energy_meV": [189, 107, 0, -72, -159], "the_same_at_the_conduction_band_meV": [285, 164, 0, -203, -440], "mean_distance_from_As_to_its_1_nearest_N_Å": [2.103, 2.091, 2.076, 2.066, 2.06], "mean_distance_from_Be_to_its_3_nearest_N_Å": [1.695, 1.699, 1.704, 1.709, 1.715]}, "charge_0": {"change_in_formation_energy_meV": [258, 134, 0, -145, -301], "mean_distance_from_As_to_its_1_nearest_Be_Å": [2.23, 2.254, 2.28, 2.306, 2.329], "mean_distance_from_Be_to_its_3_nearest_N_Å": [1.717, 1.726, 1.734, 1.743, 1.752]}, "charge_-1": {"change_in_formation_energy_meV": [302, 154, 0, -220, -452], "mean_distance_from_As_to_its_1_nearest_Be_Å": [2.085, 2.099, 2.114, 2.13, 2.147], "mean_distance_from_Be_to_its_3_nearest_N_Å": [1.768, 1.778, 1.788, 1.799, 1.809]}, "(+1/0)_above_the_valence_band_eV": [0.833, 0.792, 0.764, 0.692, 0.622], "(0/-1)_above_the_valence_band_eV": [1.471, 1.447, 1.427, 1.352, 1.276]}, "uniaxial_stress_along_[1 0 0]_unless_another_is_named": {"strain_%": [-1.0, 0.0, 1.0], "stress_GPa": [-3.15, 0.0, 3.02], "volume_change_per_unit_strain": 0.52, "band_gap_eV": [3.206, 3.225, 3.166], "rise_of_the_valence_top_beyond_its_mean_slope_meV": [39, 0, 36], "charge_+1": {"direction": ["[1 0 0]", null, "[1 1 0]"], "change_in_formation_energy_meV": [-46, 0, -106], "the_same_at_the_conduction_band_meV": [-65, 0, -165], "mean_distance_from_As_to_its_1_nearest_N_Å": [2.079, 2.076, 2.059], "mean_distance_from_Be_to_its_3_nearest_N_Å": [1.706, 1.704, 1.705]}, "charge_0": {"direction": ["[1 0 0]", null, "[0 1 0]"], "change_in_formation_energy_meV": [35, 0, -58], "mean_distance_from_As_to_its_1_nearest_Be_Å": [2.266, 2.28, 2.283], "mean_distance_from_Be_to_its_3_nearest_N_Å": [1.733, 1.734, 1.741]}, "charge_-1": {"direction": ["[1 0 0]", null, "[1 1 0]"], "change_in_formation_energy_meV": [-11, 0, -102], "mean_distance_from_As_to_its_1_nearest_Be_Å": [2.114, 2.114, 2.122], "mean_distance_from_Be_to_its_3_nearest_N_Å": [1.781, 1.788, 1.79]}, "(+1/0)_above_the_valence_band_eV": [0.846, 0.764, 0.812], "(0/-1)_above_the_valence_band_eV": [1.381, 1.427, 1.383]}}, "run_times": ["HSE06 relaxation and search for lower states of the perfect supercell, in the DFT code (300 atoms): 44 s on one H100.", "HSE06 relaxation and search for lower states, in the DFT code, 3 runs (300 atoms): 49 to 56 s each on one H100.", "HSE06 relaxations and searches for lower states under strain of the perfect supercell, in the DFT code, 5 runs (300 atoms): 83 to 145 s each on one H200.", "HSE06 relaxations and searches for lower states under strain, in the DFT code, 3 runs (300 atoms): 381 to 414 s each on one H100.", "DD-r²SCAN relaxation and search for lower states of the perfect supercell, in the DFT code (300 atoms): 58 s on one H200.", "DD-r²SCAN relaxation and search for lower states, in the DFT code, 3 runs (300 atoms): 66 to 77 s each on one H100.", "r²SCAN relaxation and search for lower states of the perfect supercell, in the DFT code (300 atoms): 103 s on 32 vCPUs (AMD EPYC).", "r²SCAN relaxation and search for lower states, in the DFT code, 3 runs (300 atoms): 174 to 275 s each on 32 vCPUs (AMD EPYC 9755)."]}